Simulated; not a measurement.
{"series": "Si at the grain boundaries of Ta (bcc)", "what_changes": "the boundary", "about": "These values are gathered from the members' own records, and the series may have further members that aren't given here. A pair of members is compared in the methods that have both. The methods disagree on it if two put it in opposite orders, each by more than any stated margin, and it's otherwise too close to tell if one is within that margin. Signs are counted likewise. A percentage is null where the mean size is within the margin. Agreement between methods doesn't show that they're right.", "quantities": [{"quantity": "segregation energy, in eV: the guest's lowest form at the boundary less its lowest in the bulk, so negative where it's bound", "methods_and_checks": ["r²SCAN relaxations, from a learned potential's search, with the other methods as single points on those structures, scaled to their own lattices. They're at 0 K, with one guest in a small periodic cell. In our tests on 14 cases in metals, twice the area moved the lowest segregation energy by 0.04 eV on average (6% of the mean size, and at most 0.20 eV), and the change in the work of separation by 0.05 eV on average (5% of the mean size, and at most 0.39 eV). Harder searches on other potentials found a form over 0.05 eV lower, in the bulk or at the boundary, in none of 40 random cases, and on the faces in 1 of 40. This sort missed its lab check, of segregation energies in metals. Differences between guests' enthalpies in one metal were off by 0.43 eV, or 139% of their measured size. The median of three of our higher-energy boundaries stood for a polycrystal. Ours is the lowest site's energy at 0 K, while a measurement is made hot, and averages over many sites."], "members": [{"member": "Σ3 (111)[1-10] symmetric tilt boundary", "r²SCAN": -1.71, "PBEsol": -1.63, "RPBE": -1.63}, {"member": "Σ5 (310)[001] symmetric tilt boundary", "r²SCAN": -1.18, "PBEsol": -1.23, "RPBE": -1.17}], "agreement": {"margin": 0.05, "all methods": {"on_each_member's_sign": {"agree": 2, "disagree": 0}, "on_each_pair's_order": {"agree": 1, "disagree": 0}}, "PBEsol against r²SCAN": {"on_each_member's_sign": {"agree": 2, "disagree": 0}, "on_each_pair's_order": {"agree": 1, "disagree": 0}, "mean_difference": 0.015, "mean_absolute_difference_as_percent_of_the_mean_size": 4.5, "mean_absolute_difference_in_changes_between_members_as_percent_of_their_mean_size": 24.5}, "RPBE against r²SCAN": {"on_each_member's_sign": {"agree": 2, "disagree": 0}, "on_each_pair's_order": {"agree": 1, "disagree": 0}, "mean_difference": 0.045, "mean_absolute_difference_as_percent_of_the_mean_size": 3.1, "mean_absolute_difference_in_changes_between_members_as_percent_of_their_mean_size": 13.2}}}, {"quantity": "change in the ideal work of separation, in eV for each guest, when the boundary is parted into two free faces, with the guest in its lowest form on or just under either face", "methods_and_checks": ["r²SCAN relaxations, from a learned potential's search, with the other methods as single points on those structures, scaled to their own lattices. They're at 0 K, with one guest in a small periodic cell. In our tests on 14 cases in metals, twice the area moved the lowest segregation energy by 0.04 eV on average (6% of the mean size, and at most 0.20 eV), and the change in the work of separation by 0.05 eV on average (5% of the mean size, and at most 0.39 eV). Harder searches on other potentials found a form over 0.05 eV lower, in the bulk or at the boundary, in none of 40 random cases, and on the faces in 1 of 40. This sort passed its lab check, of the sign of a guest's effect on cohesion in metals. Most of those measurements are loose, and the size of the change is unchecked."], "members": [{"member": "Σ3 (111)[1-10] symmetric tilt boundary", "note": "In r²SCAN, on the faces, the cell without the guest is magnetic, which may be an artefact.", "r²SCAN": 0.15, "PBEsol": 0.16, "RPBE": 0.15}, {"member": "Σ5 (310)[001] symmetric tilt boundary", "note": "In r²SCAN, on the faces, the cell without the guest is magnetic, which may be an artefact. ", "r²SCAN": -0.72, "PBEsol": -0.55, "RPBE": -0.63}], "agreement": {"margin": 0.05, "all methods": {"on_each_member's_sign": {"agree": 2, "disagree": 0}, "on_each_pair's_order": {"agree": 1, "disagree": 0}}, "PBEsol against r²SCAN": {"on_each_member's_sign": {"agree": 2, "disagree": 0}, "on_each_pair's_order": {"agree": 1, "disagree": 0}, "mean_difference": 0.09, "mean_absolute_difference_as_percent_of_the_mean_size": 20.7, "mean_absolute_difference_in_changes_between_members_as_percent_of_their_mean_size": 18.4}, "RPBE against r²SCAN": {"on_each_member's_sign": {"agree": 2, "disagree": 0}, "on_each_pair's_order": {"agree": 1, "disagree": 0}, "mean_difference": 0.045, "mean_absolute_difference_as_percent_of_the_mean_size": 10.3, "mean_absolute_difference_in_changes_between_members_as_percent_of_their_mean_size": 10.3}}}]}